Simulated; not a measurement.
{"series": "Thermal ALD from RuCp2 and Al(CH3)3", "what_changes": "the film or its face", "about": "These values are gathered from the members' own records, and the series may have further members that aren't given here. A pair of members is compared in the methods that have both. The methods disagree on it if two put it in opposite orders, each by more than any stated margin, and it's otherwise too close to tell if one is within that margin. Signs are counted likewise. A percentage is null where the mean size is within the margin. Agreement between methods doesn't show that they're right.", "quantities": [{"quantity": "the lowest temperature at which one dose of the precursor by itself leaves a C atom a nm² in broken ligands, in K", "methods_and_checks": ["Our own mean-field simulations of thermal ALD on one face of the film, every 25 °C from 50 to 650 °C, with rate constants from plane-wave DFT: rev-vdW-DF2's structures and vibrations, and each functional's single points. Doses are 10 Pa of the precursor for 2 s and 100 Pa of each co-reactant for 10 s. optB88-vdW is close kin to rev-vdW-DF2, and RPBE has no dispersion, which can give a molecule a false barrier to landing. The model has only the film's own surface and buries free carbon only where a quantity says so, so it can miss the decomposition that ends a real window. It assumes that by-products never return, so that an uphill cycle can run, that a dose of Si or B limits itself, and that just one layer of a compound film can react in a cycle, and mixes freely. It also assumes that H and a co-reactant's own species don't crowd the precursor's, though in DFT's layers they do. Many windows rest on that, so a note gives rev-vdW-DF2's value with shared crowding where it differs. Each cycle has its own list of steps, whose choice can change a carbon-bearing precursor's growth hundreds of times, and decide whether there is any. A full layer can jam, since a step's products need their whole size in it, which can give a false lack of growth. Growth can be very sensitive to those sizes: making one residue 7% smaller cut one cycle's a hundredfold, and giving fragments that differ only in H their own sizes, in place of one, moved some onsets by over 200 K, in several functionals alike. Growth counts as the film's where it's near its composition, the precursor doesn't go on depositing with its residues, and no one foreign solid stays favoured, with over one atom a nm² of its foreign elements on the face, through all the doses (in unlimited growth, the precursor's) of the last cycle, or of most of the last ones where they swing. One usually is after some dose, so a real film may be impure. Growth doesn't count as self-limited where a longer dose of the precursor, or of a co-reactant with Al or Zn, was found to raise the deposit steeply, to several layers. All four functionals put every checked deposition from a halide, a carbonyl or RuO4 too far uphill, by about half of its enthalpy's mean size, so a lack of growth, or etching, may be false even where they agree. This model missed our pass mark against published processes (70% of each outcome right, and temperatures within 50 K, better than guessing their median and 75% in order). So did an earlier version, whose cases guided its changes. It ran at its own doses, on flat faces, and is fitted to no case, but wasn't built blind to any. Growth counted, self-limited or not, at any temperature that the paper tried, unless one foreign solid stayed favoured. The figures are rev-vdW-DF2's. Its new cases are too few for a pass. Of 6 processes that grew the metal, it grew it in 3, but all of those are just old cases with one more dose. In 6 that grew an oxide or a nitride, it grew no metal, but nothing else either. For 7 precursors, its temperatures of decomposition were a mean 219 K from the published ones (42% of the absolute temperature; +162 K with its sign), or 120 K (23%; +40 K) if their carbon can become graphite, against 85 K for guessing their median. Many of the published ones are only upper bounds, and one is disputed. On the old cases, which are no test of the changes, it grew the metal in 19 of the 24 that did (RPBE in 4, and rev-vdW-DF2 in 2 if every adsorbate crowds every other), and wrongly in 3 of the 11 that didn't. It was off by 78 K (16%; +58 K) in 18 lowest reported temperatures of growth, against 47 K for guessing, and by 267 K (50%; +255 K) in 8 of decomposition, or 126 K (24%; +37 K) with graphite, against 86 K. Temperatures outside 50 to 650 °C count as those ends, and without graphite 9 of the 15 precursors didn't decompose below 650 °C. Most of the processes that grew the metal burn the ligands of Ru, Rh or Ir, and none confirms the model's growth from a chloride, or of a silicide or an aluminide. The model also missed our pass mark on published processes for Co, Cu, Ni, Pt, W and four nitrides, with no silicide or aluminide among them. They were listed beforehand, but the model was then changed after runs on closely related cycles, and a few weren't calculated. In rev-vdW-DF2 it grew the metal in 13 of 15 that did (7 if every adsorbate crowds every other, and 4 in RPBE), though two of those were only a Cu precursor's own decomposition. The count stayed at 13 until more of nitrogen's steps were added, which made it 14, but that came after these results had been seen, so the gain is no test. It grew the metal in just 2 of 12 more that had been set aside as poorer tests. It grew a conducting nitride in 2 of 10 that did, and only from 450 °C. Of 28 that gave an oxide, another nitride or nothing, it wrongly grew the conductor in 11 (4 with that crowding), and nothing in 14. With O₂ or O₃ as the only co-reactant, all 12 processes of Co, Cu, Ni and W really gave oxides, but it gave the metal in 7. It was off by a mean 122 K (23% of the absolute temperature; +89 K with its sign) in 11 lowest reported temperatures of growth, most of all on the nitrides, against 79 K for guessing their median. In 11 temperatures of decomposition, many only bounds and none on Cu or Ni, it was off by 264 K (51%; +264 K), or 135 K (26%; +84 K) with graphite, against 66 K. Those figures count as 650 °C the 2 that didn't grow below that, and the 7 that didn't decompose (1 with graphite)."], "members": [{"member": "RuAl(100)", "note": "None up to 923 K in RPBE. The precursor's carbon has no sink in the model's main runs, so any that stays shuts the face, and limits the growth by assumption. A lack of deposition by the precursor alone, or a window's upper end, is therefore no sign that it's stable. In the other limit, if its carbon can also become graphite with no barrier, which may be too easy, the precursor alone first goes on depositing at 525 °C in rev-vdW-DF2. Only bare C atoms and chains become graphite, so any other fragments can jam the face, and delay that by over 100 K.", "rev-vdW-DF2": 723.0, "r²SCAN+rVV10": 748.0, "optB88-vdW": 623.0}, {"member": "RuAl(110)", "note": "None up to 923 K in RPBE. Perhaps lower in rev-vdW-DF2, r²SCAN+rVV10 and optB88-vdW. The precursor's carbon has no sink in the model's main runs, so any that stays shuts the face, and limits the growth by assumption. A lack of deposition by the precursor alone, or a window's upper end, is therefore no sign that it's stable. In the other limit, if its carbon can also become graphite with no barrier, which may be too easy, the precursor alone first goes on depositing at 250 °C in rev-vdW-DF2. Only bare C atoms and chains become graphite, so any other fragments can jam the face, and delay that by over 100 K.", "rev-vdW-DF2": 323.0, "r²SCAN+rVV10": 323.0, "optB88-vdW": 323.0}], "agreement": {"margin": 25.0, "all methods": {"on_each_member's_sign": {"agree": 2, "disagree": 0}, "on_each_pair's_order": {"agree": 1, "disagree": 0}}, "r²SCAN+rVV10 against rev-vdW-DF2": {"on_each_member's_sign": {"agree": 2, "disagree": 0}, "on_each_pair's_order": {"agree": 1, "disagree": 0}, "mean_difference": 12.5, "mean_absolute_difference_as_percent_of_the_mean_size": 2.4, "mean_absolute_difference_in_changes_between_members_as_percent_of_their_mean_size": 6.2}, "optB88-vdW against rev-vdW-DF2": {"on_each_member's_sign": {"agree": 2, "disagree": 0}, "on_each_pair's_order": {"agree": 1, "disagree": 0}, "mean_difference": -50.0, "mean_absolute_difference_as_percent_of_the_mean_size": 9.6, "mean_absolute_difference_in_changes_between_members_as_percent_of_their_mean_size": 25.0}}}, {"quantity": "the lowest temperature at which the precursor by itself goes on depositing if its carbon can also become graphite with no barrier, in K", "methods_and_checks": ["Our own mean-field simulations of thermal ALD on one face of the film, every 25 °C from 50 to 650 °C, with rate constants from plane-wave DFT: rev-vdW-DF2's structures and vibrations, and each functional's single points. Doses are 10 Pa of the precursor for 2 s and 100 Pa of each co-reactant for 10 s. optB88-vdW is close kin to rev-vdW-DF2, and RPBE has no dispersion, which can give a molecule a false barrier to landing. The model has only the film's own surface and buries free carbon only where a quantity says so, so it can miss the decomposition that ends a real window. It assumes that by-products never return, so that an uphill cycle can run, that a dose of Si or B limits itself, and that just one layer of a compound film can react in a cycle, and mixes freely. It also assumes that H and a co-reactant's own species don't crowd the precursor's, though in DFT's layers they do. Many windows rest on that, so a note gives rev-vdW-DF2's value with shared crowding where it differs. Each cycle has its own list of steps, whose choice can change a carbon-bearing precursor's growth hundreds of times, and decide whether there is any. A full layer can jam, since a step's products need their whole size in it, which can give a false lack of growth. Growth can be very sensitive to those sizes: making one residue 7% smaller cut one cycle's a hundredfold, and giving fragments that differ only in H their own sizes, in place of one, moved some onsets by over 200 K, in several functionals alike. Growth counts as the film's where it's near its composition, the precursor doesn't go on depositing with its residues, and no one foreign solid stays favoured, with over one atom a nm² of its foreign elements on the face, through all the doses (in unlimited growth, the precursor's) of the last cycle, or of most of the last ones where they swing. One usually is after some dose, so a real film may be impure. Growth doesn't count as self-limited where a longer dose of the precursor, or of a co-reactant with Al or Zn, was found to raise the deposit steeply, to several layers. All four functionals put every checked deposition from a halide, a carbonyl or RuO4 too far uphill, by about half of its enthalpy's mean size, so a lack of growth, or etching, may be false even where they agree. This model missed our pass mark against published processes (70% of each outcome right, and temperatures within 50 K, better than guessing their median and 75% in order). So did an earlier version, whose cases guided its changes. It ran at its own doses, on flat faces, and is fitted to no case, but wasn't built blind to any. Growth counted, self-limited or not, at any temperature that the paper tried, unless one foreign solid stayed favoured. The figures are rev-vdW-DF2's. Its new cases are too few for a pass. Of 6 processes that grew the metal, it grew it in 3, but all of those are just old cases with one more dose. In 6 that grew an oxide or a nitride, it grew no metal, but nothing else either. For 7 precursors, its temperatures of decomposition were a mean 219 K from the published ones (42% of the absolute temperature; +162 K with its sign), or 120 K (23%; +40 K) if their carbon can become graphite, against 85 K for guessing their median. Many of the published ones are only upper bounds, and one is disputed. On the old cases, which are no test of the changes, it grew the metal in 19 of the 24 that did (RPBE in 4, and rev-vdW-DF2 in 2 if every adsorbate crowds every other), and wrongly in 3 of the 11 that didn't. It was off by 78 K (16%; +58 K) in 18 lowest reported temperatures of growth, against 47 K for guessing, and by 267 K (50%; +255 K) in 8 of decomposition, or 126 K (24%; +37 K) with graphite, against 86 K. Temperatures outside 50 to 650 °C count as those ends, and without graphite 9 of the 15 precursors didn't decompose below 650 °C. Most of the processes that grew the metal burn the ligands of Ru, Rh or Ir, and none confirms the model's growth from a chloride, or of a silicide or an aluminide. The model also missed our pass mark on published processes for Co, Cu, Ni, Pt, W and four nitrides, with no silicide or aluminide among them. They were listed beforehand, but the model was then changed after runs on closely related cycles, and a few weren't calculated. In rev-vdW-DF2 it grew the metal in 13 of 15 that did (7 if every adsorbate crowds every other, and 4 in RPBE), though two of those were only a Cu precursor's own decomposition. The count stayed at 13 until more of nitrogen's steps were added, which made it 14, but that came after these results had been seen, so the gain is no test. It grew the metal in just 2 of 12 more that had been set aside as poorer tests. It grew a conducting nitride in 2 of 10 that did, and only from 450 °C. Of 28 that gave an oxide, another nitride or nothing, it wrongly grew the conductor in 11 (4 with that crowding), and nothing in 14. With O₂ or O₃ as the only co-reactant, all 12 processes of Co, Cu, Ni and W really gave oxides, but it gave the metal in 7. It was off by a mean 122 K (23% of the absolute temperature; +89 K with its sign) in 11 lowest reported temperatures of growth, most of all on the nitrides, against 79 K for guessing their median. In 11 temperatures of decomposition, many only bounds and none on Cu or Ni, it was off by 264 K (51%; +264 K), or 135 K (26%; +84 K) with graphite, against 66 K. Those figures count as 650 °C the 2 that didn't grow below that, and the 7 that didn't decompose (1 with graphite)."], "members": [{"member": "RuAl(100)", "note": "No temperature can be given in RPBE. The precursor's carbon has no sink in the model's main runs, so any that stays shuts the face, and limits the growth by assumption. A lack of deposition by the precursor alone, or a window's upper end, is therefore no sign that it's stable. In the other limit, if its carbon can also become graphite with no barrier, which may be too easy, the precursor alone first goes on depositing at 525 °C in rev-vdW-DF2. Only bare C atoms and chains become graphite, so any other fragments can jam the face, and delay that by over 100 K.", "rev-vdW-DF2": 798.0, "r²SCAN+rVV10": 848.0, "optB88-vdW": 748.0}, {"member": "RuAl(110)", "note": "No temperature can be given in RPBE. The precursor's carbon has no sink in the model's main runs, so any that stays shuts the face, and limits the growth by assumption. A lack of deposition by the precursor alone, or a window's upper end, is therefore no sign that it's stable. In the other limit, if its carbon can also become graphite with no barrier, which may be too easy, the precursor alone first goes on depositing at 250 °C in rev-vdW-DF2. Only bare C atoms and chains become graphite, so any other fragments can jam the face, and delay that by over 100 K.", "rev-vdW-DF2": 523.0, "r²SCAN+rVV10": 548.0, "optB88-vdW": 548.0}], "agreement": {"margin": 25.0, "all methods": {"on_each_member's_sign": {"agree": 2, "disagree": 0}, "on_each_pair's_order": {"agree": 1, "disagree": 0}}, "r²SCAN+rVV10 against rev-vdW-DF2": {"on_each_member's_sign": {"agree": 2, "disagree": 0}, "on_each_pair's_order": {"agree": 1, "disagree": 0}, "mean_difference": 37.5, "mean_absolute_difference_as_percent_of_the_mean_size": 5.7, "mean_absolute_difference_in_changes_between_members_as_percent_of_their_mean_size": 9.1}, "optB88-vdW against rev-vdW-DF2": {"on_each_member's_sign": {"agree": 2, "disagree": 0}, "on_each_pair's_order": {"agree": 1, "disagree": 0}, "mean_difference": -12.5, "mean_absolute_difference_as_percent_of_the_mean_size": 5.7, "mean_absolute_difference_in_changes_between_members_as_percent_of_their_mean_size": 27.3}}}, {"quantity": "the width of the film's window of self-limited growth up to 400 °C, in K (25 for each temperature in it)", "methods_and_checks": ["Our own mean-field simulations of thermal ALD on one face of the film, every 25 °C from 50 to 650 °C, with rate constants from plane-wave DFT: rev-vdW-DF2's structures and vibrations, and each functional's single points. Doses are 10 Pa of the precursor for 2 s and 100 Pa of each co-reactant for 10 s. optB88-vdW is close kin to rev-vdW-DF2, and RPBE has no dispersion, which can give a molecule a false barrier to landing. The model has only the film's own surface and buries free carbon only where a quantity says so, so it can miss the decomposition that ends a real window. It assumes that by-products never return, so that an uphill cycle can run, that a dose of Si or B limits itself, and that just one layer of a compound film can react in a cycle, and mixes freely. It also assumes that H and a co-reactant's own species don't crowd the precursor's, though in DFT's layers they do. Many windows rest on that, so a note gives rev-vdW-DF2's value with shared crowding where it differs. Each cycle has its own list of steps, whose choice can change a carbon-bearing precursor's growth hundreds of times, and decide whether there is any. A full layer can jam, since a step's products need their whole size in it, which can give a false lack of growth. Growth can be very sensitive to those sizes: making one residue 7% smaller cut one cycle's a hundredfold, and giving fragments that differ only in H their own sizes, in place of one, moved some onsets by over 200 K, in several functionals alike. Growth counts as the film's where it's near its composition, the precursor doesn't go on depositing with its residues, and no one foreign solid stays favoured, with over one atom a nm² of its foreign elements on the face, through all the doses (in unlimited growth, the precursor's) of the last cycle, or of most of the last ones where they swing. One usually is after some dose, so a real film may be impure. Growth doesn't count as self-limited where a longer dose of the precursor, or of a co-reactant with Al or Zn, was found to raise the deposit steeply, to several layers. All four functionals put every checked deposition from a halide, a carbonyl or RuO4 too far uphill, by about half of its enthalpy's mean size, so a lack of growth, or etching, may be false even where they agree. This model missed our pass mark against published processes (70% of each outcome right, and temperatures within 50 K, better than guessing their median and 75% in order). So did an earlier version, whose cases guided its changes. It ran at its own doses, on flat faces, and is fitted to no case, but wasn't built blind to any. Growth counted, self-limited or not, at any temperature that the paper tried, unless one foreign solid stayed favoured. The figures are rev-vdW-DF2's. Its new cases are too few for a pass. Of 6 processes that grew the metal, it grew it in 3, but all of those are just old cases with one more dose. In 6 that grew an oxide or a nitride, it grew no metal, but nothing else either. For 7 precursors, its temperatures of decomposition were a mean 219 K from the published ones (42% of the absolute temperature; +162 K with its sign), or 120 K (23%; +40 K) if their carbon can become graphite, against 85 K for guessing their median. Many of the published ones are only upper bounds, and one is disputed. On the old cases, which are no test of the changes, it grew the metal in 19 of the 24 that did (RPBE in 4, and rev-vdW-DF2 in 2 if every adsorbate crowds every other), and wrongly in 3 of the 11 that didn't. It was off by 78 K (16%; +58 K) in 18 lowest reported temperatures of growth, against 47 K for guessing, and by 267 K (50%; +255 K) in 8 of decomposition, or 126 K (24%; +37 K) with graphite, against 86 K. Temperatures outside 50 to 650 °C count as those ends, and without graphite 9 of the 15 precursors didn't decompose below 650 °C. Most of the processes that grew the metal burn the ligands of Ru, Rh or Ir, and none confirms the model's growth from a chloride, or of a silicide or an aluminide. The model also missed our pass mark on published processes for Co, Cu, Ni, Pt, W and four nitrides, with no silicide or aluminide among them. They were listed beforehand, but the model was then changed after runs on closely related cycles, and a few weren't calculated. In rev-vdW-DF2 it grew the metal in 13 of 15 that did (7 if every adsorbate crowds every other, and 4 in RPBE), though two of those were only a Cu precursor's own decomposition. The count stayed at 13 until more of nitrogen's steps were added, which made it 14, but that came after these results had been seen, so the gain is no test. It grew the metal in just 2 of 12 more that had been set aside as poorer tests. It grew a conducting nitride in 2 of 10 that did, and only from 450 °C. Of 28 that gave an oxide, another nitride or nothing, it wrongly grew the conductor in 11 (4 with that crowding), and nothing in 14. With O₂ or O₃ as the only co-reactant, all 12 processes of Co, Cu, Ni and W really gave oxides, but it gave the metal in 7. It was off by a mean 122 K (23% of the absolute temperature; +89 K with its sign) in 11 lowest reported temperatures of growth, most of all on the nitrides, against 79 K for guessing their median. In 11 temperatures of decomposition, many only bounds and none on Cu or Ni, it was off by 264 K (51%; +264 K), or 135 K (26%; +84 K) with graphite, against 66 K. Those figures count as 650 °C the 2 that didn't grow below that, and the 7 that didn't decompose (1 with graphite)."], "members": [{"member": "RuAl(100)", "note": "The precursor's carbon has no sink in the model's main runs, so any that stays shuts the face, and limits the growth by assumption. A lack of deposition by the precursor alone, or a window's upper end, is therefore no sign that it's stable. In the other limit, if its carbon can also become graphite with no barrier, which may be too easy, the precursor alone first goes on depositing at 525 °C in rev-vdW-DF2. Only bare C atoms and chains become graphite, so any other fragments can jam the face, and delay that by over 100 K.", "rev-vdW-DF2": 0.0, "r²SCAN+rVV10": 0.0, "optB88-vdW": 0.0, "RPBE": 0.0}, {"member": "RuAl(110)", "note": "The precursor's carbon has no sink in the model's main runs, so any that stays shuts the face, and limits the growth by assumption. A lack of deposition by the precursor alone, or a window's upper end, is therefore no sign that it's stable. In the other limit, if its carbon can also become graphite with no barrier, which may be too easy, the precursor alone first goes on depositing at 250 °C in rev-vdW-DF2. Only bare C atoms and chains become graphite, so any other fragments can jam the face, and delay that by over 100 K.", "rev-vdW-DF2": 0.0, "r²SCAN+rVV10": 0.0, "optB88-vdW": 0.0, "RPBE": 0.0}], "agreement": {"margin": 25.0, "all methods but RPBE": {"on_each_member's_sign": {"agree": 0, "disagree": 0, "too_close_to_tell": 2}, "on_each_pair's_order": {"agree": 0, "disagree": 0, "too_close_to_tell": 1}}, "all methods": {"on_each_member's_sign": {"agree": 0, "disagree": 0, "too_close_to_tell": 2}, "on_each_pair's_order": {"agree": 0, "disagree": 0, "too_close_to_tell": 1}}, "r²SCAN+rVV10 against rev-vdW-DF2": {"on_each_member's_sign": {"agree": 0, "disagree": 0, "too_close_to_tell": 2}, "on_each_pair's_order": {"agree": 0, "disagree": 0, "too_close_to_tell": 1}, "mean_difference": 0.0, "mean_absolute_difference_as_percent_of_the_mean_size": null, "mean_absolute_difference_in_changes_between_members_as_percent_of_their_mean_size": null}, "optB88-vdW against rev-vdW-DF2": {"on_each_member's_sign": {"agree": 0, "disagree": 0, "too_close_to_tell": 2}, "on_each_pair's_order": {"agree": 0, "disagree": 0, "too_close_to_tell": 1}, "mean_difference": 0.0, "mean_absolute_difference_as_percent_of_the_mean_size": null, "mean_absolute_difference_in_changes_between_members_as_percent_of_their_mean_size": null}, "RPBE against rev-vdW-DF2": {"on_each_member's_sign": {"agree": 0, "disagree": 0, "too_close_to_tell": 2}, "on_each_pair's_order": {"agree": 0, "disagree": 0, "too_close_to_tell": 1}, "mean_difference": 0.0, "mean_absolute_difference_as_percent_of_the_mean_size": null, "mean_absolute_difference_in_changes_between_members_as_percent_of_their_mean_size": null}}}]}